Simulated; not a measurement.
{"series": "The ideal strength of baddeleyite crystals in shear on (1 1 0) along [0 0 1]", "what_changes": "the crystal", "about": "These values are gathered from the members' own records, and the series may have further members that aren't given here. A pair of members is compared in the methods that have both. The methods disagree on it if two put it in opposite orders, each by more than any stated margin, and it's otherwise too close to tell if one is within that margin. Signs are counted likewise. A percentage is null where the mean size is within the margin. Agreement between methods doesn't show that they're right.", "quantities": [{"quantity": "the peak stress, in GPa", "methods_and_checks": ["The ideal strength is the first peak of the true stress against the engineering strain, along a path that keeps the cell's periodicity and the symmetry that the load leaves. It is an upper bound for a crystal with no defects, and real ones usually fail far below it. Each functional followed its own path in VASP 6.6.1 (a patched build), but any value of HSE06's is an estimate from a single point. On the cases calculated so far, the main method missed its check against published measurements, most of them taken from abstracts or at second hand: a crystal's lowest limit in shear differed from the stress at an indenter's first pop-in by 38% (1.9 GPa) at the median of 22 crystals, and was the higher in 12, and the order was right in 83% of the pairs whose measurements differ by over 30%."], "members": [{"member": "baddeleyite ZrO2", "r2SCAN": 9.63, "PBEsol": 11.4, "RPBE": 5.15, "HSE06": 9.41}, {"member": "baddeleyite HfO2", "r2SCAN": 11.1, "PBEsol": 12.4, "RPBE": 6.27, "HSE06": 9.95}], "agreement": {"margin": 0.2, "all methods": {"on_each_member's_sign": {"agree": 2, "disagree": 0}, "on_each_pair's_order": {"agree": 1, "disagree": 0}}, "PBEsol against r2SCAN": {"on_each_member's_sign": {"agree": 2, "disagree": 0}, "on_each_pair's_order": {"agree": 1, "disagree": 0}, "mean_difference": 1.54, "mean_absolute_difference_as_percent_of_the_mean_size": 14.8, "mean_absolute_difference_in_changes_between_members_as_percent_of_their_mean_size": 32.0}, "RPBE against r2SCAN": {"on_each_member's_sign": {"agree": 2, "disagree": 0}, "on_each_pair's_order": {"agree": 1, "disagree": 0}, "mean_difference": -4.66, "mean_absolute_difference_as_percent_of_the_mean_size": 44.9, "mean_absolute_difference_in_changes_between_members_as_percent_of_their_mean_size": 23.8}, "HSE06 against r2SCAN": {"on_each_member's_sign": {"agree": 2, "disagree": 0}, "on_each_pair's_order": {"agree": 1, "disagree": 0}, "mean_difference": -0.685, "mean_absolute_difference_as_percent_of_the_mean_size": 6.6, "mean_absolute_difference_in_changes_between_members_as_percent_of_their_mean_size": 63.3}}}, {"quantity": "the strain at the peak, in per cent", "methods_and_checks": ["The ideal strength is the first peak of the true stress against the engineering strain, along a path that keeps the cell's periodicity and the symmetry that the load leaves. It is an upper bound for a crystal with no defects, and real ones usually fail far below it. Each functional followed its own path in VASP 6.6.1 (a patched build), but any value of HSE06's is an estimate from a single point. On the cases calculated so far, the main method missed its check against published measurements, most of them taken from abstracts or at second hand: a crystal's lowest limit in shear differed from the stress at an indenter's first pop-in by 38% (1.9 GPa) at the median of 22 crystals, and was the higher in 12, and the order was right in 83% of the pairs whose measurements differ by over 30%."], "members": [{"member": "baddeleyite ZrO2", "r2SCAN": 13.1, "PBEsol": 16.6, "RPBE": 11.0}, {"member": "baddeleyite HfO2", "r2SCAN": 13.6, "PBEsol": 15.8, "RPBE": 10.5}], "agreement": {"margin": 2.0, "all methods": {"on_each_member's_sign": {"agree": 2, "disagree": 0}, "on_each_pair's_order": {"agree": 0, "disagree": 0, "too_close_to_tell": 1}}, "PBEsol against r2SCAN": {"on_each_member's_sign": {"agree": 2, "disagree": 0}, "on_each_pair's_order": {"agree": 0, "disagree": 0, "too_close_to_tell": 1}, "mean_difference": 2.85, "mean_absolute_difference_as_percent_of_the_mean_size": 21.3, "mean_absolute_difference_in_changes_between_members_as_percent_of_their_mean_size": null}, "RPBE against r2SCAN": {"on_each_member's_sign": {"agree": 2, "disagree": 0}, "on_each_pair's_order": {"agree": 0, "disagree": 0, "too_close_to_tell": 1}, "mean_difference": -2.6, "mean_absolute_difference_as_percent_of_the_mean_size": 19.5, "mean_absolute_difference_in_changes_between_members_as_percent_of_their_mean_size": null}}}]}